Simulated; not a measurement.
{"subject": "Segregation of H as an interstitial, at charge -1, to the (110) twin boundary of HfO2 (monoclinic)", "series": ["Guests as interstitials at the (110) twin boundary of HfO2 (monoclinic), in which the guest or its charge changes", "H as an interstitial, at charge -1, at the grain boundaries of HfO2 (monoclinic), in which the boundary changes"], "method": "Plane-wave PAW r²SCAN, at a cutoff of 540 eV, with no spin–orbit coupling, zero-point energy or entropy. The periodic cell has 324 sites and one guest for every 1.15 nm² of the boundary, 9.5 Å from its images. Its size is fixed, and its second boundary is 16.4 Å away. The learned potential PET-MAD proposed forms at the boundary from 116 starts, and another from 268 more. r²SCAN relaxed 24 of those forms, mostly the likeliest to be lowest, and then 3 distortions of its lowest. The perfect crystal, in a cell of 240 sites, was searched likewise. Throughout, the perfect crystal included, the guest is an added atom. It may prefer another sort of site, which isn't compared here. A guest beside a vacancy wasn't tried, and a large one may lie lower there. Relaxations ran to 0.015 eV/Å, looser than the program's default, on 2 k-points with a Gaussian smearing of 0.01 eV. Each energy is a single point, with a search for lower electronic states, extrapolated to no smearing. The other cells' meshes are about as dense. The other methods are such single points on r²SCAN's lowest structures, scaled to their own volume of HfO2: HSE06 (510 eV, lengths × 1), DD-PBE0 (510 eV, lengths × 1.001) and PBEsol (510 eV, lengths × 0.9974). DD-PBE0 is the dielectric-dependent hybrid, with 22.0% of exact exchange, from r²SCAN's ε∞ of the crystal. The hybrids' search is the program's lighter one, without its test of stability. The cell's charge is fixed, on a uniform background. No energy or level is corrected for its images, whose effect only partly cancels between sites, and the boundary has no space charge of its own. Levels are one-electron energies, averaged over the k-points and counted from the perfect crystal's valence edge in the same method. Up to four near the gap are listed, if they lie in it or have a fifth of their weight near the guest. Neighbours are an element's atoms up to 1.25 times as far as its nearest. A segregation energy is a form's energy less that of the guest's lowest form in the perfect crystal, so a negative one means that the boundary binds it. For that, the perfect crystal's form was copied to places in the middle of a grain of the same cell and relaxed there, and their mean is the zero. The other methods take one copy, and are corrected by how far that lies from the mean in r²SCAN. Whether the guest would dissolve or precipitate isn't tested.", "known_errors": "In our tests on 5 cases in oxides, twice the area moved the lowest segregation energy by 0.07 eV on average (12% of the mean size, and at most 0.29 eV). Harder searches on other potentials found a form over 0.05 eV lower, in the bulk or at the boundary, in none of 12 random cases.", "lab_check": "Our segregation energies in oxides have no lab check, as we found no usable measurement.", "clean_boundary": {"method": "r²SCAN", "crystal": "monoclinic", "disorientation_deg": 91.54, "energy_J_m2": 0.547, "excess_volume_A": 0.09, "roomiest_hole_radius_A": 2.13, "roomiest_hole_radius_in_the_bulk_A": 2.03, "repeat_in_coincidence_cells": 1, "found_by": "A search of 1,166 trials on interatomic potentials, ranked by the learned PET-MAD, varied the grains' slide, the boundary's number of atoms and its repeat, at the crystal's composition. r²SCAN relaxed the lowest candidates, and this is the lowest of those that ended soundly, or the simplest that ties with it. A candidate whose thin grains transformed to their middles fell lower, so this form is metastable in this cell."}, "gap_of_the_perfect_crystal_eV": {"r²SCAN": 4.59, "HSE06": 5.68, "DD-PBE0": 6.15, "PBEsol": 4.0}, "in_the_perfect_crystal": [{"form": "interstitial", "r²SCAN": {"nearest_site_of_the_clean_cell_A": 1.79, "guest_to_neighbours_A": {"Hf": [1.98, 1.99], "O": [2.15, 2.17, 2.17, 2.24, 2.62]}, "guest_Voronoi_volume_A3": 9.7, "largest_move_of_the_host_A": 0.37, "guest_Bader_charge_e": -0.53, "levels": [{"eV": 1.09, "filling": 1.0, "share_on_the_guest": 0.36, "share_within_3.2_A": 0.86}]}}], "in_a_grains_middle": [{"form": "interstitial", "r²SCAN": {"nearest_site_of_the_clean_cell_A": 1.87, "guest_to_neighbours_A": {"Hf": [1.98, 2.02, 2.42], "O": [2.15, 2.16, 2.18, 2.25, 2.6, 2.61, 2.62]}, "guest_Voronoi_volume_A3": 9.6, "largest_move_of_the_host_A": 0.32, "guest_Bader_charge_e": -0.53, "levels": [{"eV": 1.1, "filling": 1.0, "share_on_the_guest": 0.37, "share_within_3.2_A": 0.86}], "copies_from_their_mean_eV": [-0.02, -0.02, 0.02, 0.02]}, "HSE06": {"levels": [{"eV": 1.3, "filling": 1.0, "share_on_the_guest": 0.39, "share_within_3.2_A": 0.88}]}}], "at_the_boundary": [{"form": "interstitial, 1.8 Å from the plane", "such_places_per_nm2": 5.22, "r²SCAN": {"nearest_site_of_the_clean_cell_A": 1.28, "guest_to_neighbours_A": {"Hf": [2.07, 2.09, 2.17], "O": [2.16, 2.26, 2.28, 2.32, 2.4, 2.47, 2.52]}, "guest_Voronoi_volume_A3": 9.0, "largest_move_of_the_host_A": 0.91, "guest_Bader_charge_e": -0.57, "levels": [{"eV": 0.55, "filling": 1.0, "share_on_the_guest": 0.32, "share_within_3.2_A": 0.83}], "segregation_energy_eV": -0.37}, "HSE06": {"levels": [{"eV": 0.72, "filling": 1.0, "share_on_the_guest": 0.35, "share_within_3.2_A": 0.86}]}}, {"form": "interstitial, 3.5 Å from the plane", "such_places_per_nm2": 5.22, "r²SCAN": {"nearest_site_of_the_clean_cell_A": 1.78, "guest_to_neighbours_A": {"Hf": [1.93, 2.17], "O": [2.22, 2.24, 2.31, 2.33, 2.33, 2.36, 2.58]}, "guest_Voronoi_volume_A3": 9.7, "largest_move_of_the_host_A": 0.56, "guest_Bader_charge_e": -0.55, "levels": [{"eV": 0.9, "filling": 1.0, "share_on_the_guest": 0.42, "share_within_3.2_A": 0.87}], "segregation_energy_eV": -0.36}}, {"form": "interstitial, 0.2 Å from the plane", "such_places_per_nm2": 5.22, "r²SCAN": {"nearest_site_of_the_clean_cell_A": 1.49, "guest_to_neighbours_A": {"Hf": [1.93, 2.09], "O": [2.21, 2.24, 2.27, 2.3, 2.46, 2.52, 2.62]}, "guest_Voronoi_volume_A3": 10.0, "largest_move_of_the_host_A": 0.78, "guest_Bader_charge_e": -0.54, "levels": [{"eV": 0.13, "filling": 1.0, "share_on_the_guest": 0.0, "share_within_3.2_A": 0.04}, {"eV": 0.66, "filling": 1.0, "share_on_the_guest": 0.36, "share_within_3.2_A": 0.84}], "segregation_energy_eV": -0.34}}, {"form": "interstitial, 0.6 Å from the plane", "such_places_per_nm2": 5.22, "r²SCAN": {"nearest_site_of_the_clean_cell_A": 1.54, "guest_to_neighbours_A": {"Hf": [2.0, 2.02], "O": [2.19, 2.27, 2.4, 2.54, 2.63, 2.65]}, "guest_Voronoi_volume_A3": 11.1, "largest_move_of_the_host_A": 0.67, "guest_Bader_charge_e": -0.59, "levels": [{"eV": 0.94, "filling": 1.0, "share_on_the_guest": 0.34, "share_within_3.2_A": 0.84}], "segregation_energy_eV": -0.18}}, {"form": "interstitial, 1.8 Å from the plane", "such_places_per_nm2": 5.22, "r²SCAN": {"nearest_site_of_the_clean_cell_A": 1.88, "guest_to_neighbours_A": {"Hf": [1.99, 2.18, 2.23], "O": [2.16, 2.28, 2.29, 2.3, 2.33, 2.53]}, "guest_Voronoi_volume_A3": 9.9, "largest_move_of_the_host_A": 0.29, "guest_Bader_charge_e": -0.54, "levels": [{"eV": 1.18, "filling": 1.0, "share_on_the_guest": 0.37, "share_within_3.2_A": 0.86}], "segregation_energy_eV": -0.15}}, {"form": "interstitial, 3.4 Å from the plane", "such_places_per_nm2": 5.22, "r²SCAN": {"nearest_site_of_the_clean_cell_A": 1.86, "guest_to_neighbours_A": {"Hf": [2.02, 2.03, 2.37], "O": [2.13, 2.17, 2.19, 2.24, 2.52, 2.56, 2.63]}, "guest_Voronoi_volume_A3": 9.5, "largest_move_of_the_host_A": 0.28, "guest_Bader_charge_e": -0.53, "levels": [{"eV": 1.26, "filling": 1.0, "share_on_the_guest": 0.37, "share_within_3.2_A": 0.87}], "segregation_energy_eV": 0.14}}], "lowest_form": {"segregation_energy_eV": {"r²SCAN": -0.37, "HSE06": -0.34, "DD-PBE0": -0.33, "PBEsol": -0.43}, "agreement": "The methods agree on the sign. In r²SCAN, HSE06, DD-PBE0 and PBEsol the boundary binds the guest. They span 0.10 eV, or 23% of the largest."}, "structure": {"about": "The lowest form at the boundary, relaxed in r²SCAN, in Å, from the guest outwards. The boundary is normal to z.", "cell": [[9.748, 7.231, 0.0], [-6.136, 7.231, 0.0], [0.0, 0.0, 32.705]], "atoms": "H 0.00 0.00 0.00; Hf 0.05 1.26 1.65; Hf 0.24 1.30 -1.62; O -1.22 1.77 -0.12; Hf -2.16 -0.20 -0.15; O -0.87 -2.08 0.04; O 1.74 1.47 0.02; O -1.13 -0.40 -1.98; O -1.55 -0.22 1.81; O 1.12 -0.43 2.17; O 1.57 -0.39 -1.94; O 1.83 -1.98 0.07; Hf 0.39 -2.21 -1.61; Hf 0.33 -2.30 1.70; Hf 3.02 -0.28 -0.17; O 0.47 3.29 1.48; O 0.53 3.33 -1.45; O -3.65 1.31 0.03; O -0.93 1.71 -3.41; O -3.48 -1.88 0.06; O -1.11 1.67 3.43; Hf 2.09 3.59 0.02; O 1.51 1.74 3.48; O 3.75 -0.24 1.84; O -1.31 -3.56 -1.82; O 1.70 1.76 -3.44; O -3.76 -0.38 -2.00; O -1.37 -3.67 1.84; Hf -2.36 -3.67 0.02; Hf -2.38 0.01 -3.66; O 0.23 -2.52 -3.62; O 1.40 -3.96 -1.42; O -0.04 -2.52 3.68; O 1.35 -4.00 1.46; Hf -2.62 -0.01 3.62; Hf 2.66 -0.03 3.61; Hf -3.10 3.40 0.01; O 4.44 1.27 -0.08; O 4.17 -0.39 -1.98; Hf 2.91 0.01 -3.66; O -2.25 3.67 1.86; O -2.20 3.77 -1.86; O -4.20 -0.42 2.19; O 4.46 -1.94 0.02; O 3.08 3.61 1.83; O 1.22 -0.25 -4.93; O 1.04 -0.28 5.02; O -2.43 -2.02 -4.08; O 3.13 3.70 -1.81; O 2.59 -2.08 4.02; O -2.70 -2.07 4.00; Hf -0.56 4.98 1.72; O -3.58 1.77 -3.48; Hf -0.49 5.05 -1.65; Hf 0.07 1.48 5.18; O 2.86 -2.01 -4.10; Hf 0.29 1.54 -5.16; O 0.95 5.33 0.07; O -3.78 1.74 3.51; Hf -5.01 1.29 -1.76; Hf -1.46 -3.79 -3.83; Hf -4.93 -2.17 -1.64; O -1.43 0.30 -5.46; Hf -2.31 3.44 -3.85; O 4.18 1.68 3.47; Hf -5.25 1.26 1.77; O -1.63 0.23 5.45; Hf -1.68 -3.83 3.87; O -3.93 -3.91 -1.44; Hf -2.52 3.40 3.88; Hf -5.01 -2.25 1.71; Hf 5.33 1.29 1.79; O -3.98 -3.95 1.46; O 4.37 1.72 -3.44; Hf 2.76 3.40 3.87; O -0.05 -5.93 -0.08; Hf 2.97 3.43 -3.83; Hf 0.97 -2.29 5.42; Hf 1.19 -2.25 -5.39; Hf 5.59 1.32 -1.76; O -0.64 4.73 -3.66; O -0.90 4.74 3.70; O -2.72 -5.81 -0.02; O -4.06 -0.25 -4.95; O -6.14 -1.94 0.03; O -0.09 -5.53 -3.45; O 3.66 0.22 5.46; O -0.27 -5.57 3.48; O -4.24 -0.28 5.03; O 1.33 3.19 5.61; O -1.08 3.25 -5.64; O 1.56 3.21 -5.59; O -1.33 3.20 5.66; O 3.86 0.30 -5.47; O -5.09 -2.51 -3.64; O -6.43 -0.40 -1.98; O 1.74 5.16 3.99; O 6.40 -0.39 2.14; O -0.25 -3.97 -5.64; O 2.01 5.21 -4.07; O -0.49 -4.02 5.66; O -5.35 -2.51 3.69; O -2.74 -5.46 -3.47; O -6.85 -0.24 1.83; O 6.83 -0.37 -1.96; Hf -4.10 -2.26 -5.39; O -2.95 -5.49 3.50; O 2.17 -4.05 5.63; O -0.07 -1.82 -7.05; O 0.28 1.13 -7.20; Hf -4.33 -2.28 5.41; O 2.40 -4.02 -5.61; O 0.01 1.10 7.23; O -0.32 -1.87 7.07; Hf 0.13 4.95 5.42; Hf 0.35 4.97 -5.40; Hf -5.00 1.54 -5.20; O -2.90 -4.02 -5.61; Hf -5.22 1.48 5.22; Hf -7.58 -0.22 -0.17; O -3.13 -4.04 5.63; Hf -1.44 -0.10 -7.47; O 3.96 3.21 5.66; Hf 5.37 1.48 5.22; Hf -1.69 -0.14 7.46; O 2.34 -1.82 7.12; O 4.20 3.25 -5.64; O 2.57 -1.77 -7.10; Hf 5.58 1.54 -5.20; O -2.72 -1.77 -7.10; O -2.96 -1.82 7.12; O 6.34 -0.27 5.02; O 6.52 -0.25 -4.95; Hf -1.51 -3.54 -7.29; Hf 3.59 -0.14 7.47; O -2.38 1.69 -7.77; Hf -1.75 -3.59 7.31; O -2.64 1.64 7.78; O 2.66 1.64 7.78; Hf 3.84 -0.10 -7.48; O 2.92 1.69 -7.77; Hf -7.67 0.01 -3.68; Hf -2.35 3.69 -7.30; Hf -2.59 3.64 7.31; Hf 2.70 3.64 7.31; O -6.72 0.29 -5.48; Hf 2.95 3.69 -7.29; Hf -7.92 -0.02 3.62; O -6.93 0.21 5.46; O 4.98 -1.87 7.07; O -5.03 1.13 -7.22; O 5.22 -1.82 -7.06; O -5.29 1.10 7.25; O 5.30 1.10 7.24; O -5.37 -1.82 -7.06; O 1.50 5.41 7.12; Hf 0.89 -2.05 8.84; O 1.73 5.46 -7.10; Hf 1.14 -2.00 -8.84; Hf 0.93 1.39 9.01; O 5.56 1.13 -7.22; Hf 1.19 1.44 -8.99; O -5.61 -1.87 7.07; O -0.24 -0.28 -9.26; O 0.97 3.40 8.57; O -0.50 -0.33 9.27; O 1.24 3.45 -8.56; O 2.15 -0.38 9.25; O 2.41 -0.33 -9.23; O 1.82 -3.83 8.57; O 2.09 -3.79 -8.57; O -0.56 -3.25 -9.08; O -1.54 -5.54 -7.76; O -2.89 -0.33 -9.23; O -0.84 -3.28 9.12; O -1.80 -5.59 7.78; O -3.15 -0.37 9.25; O -3.21 -3.79 -8.57; Hf -4.15 -2.00 -8.84; Hf -4.09 1.44 -9.00; O -3.48 -3.83 8.57; O -1.40 3.98 -9.08; Hf -6.74 -0.10 -7.49; O -1.68 3.95 9.12; Hf -4.41 -2.05 8.84; Hf -4.36 1.39 9.02; Hf -6.99 -0.14 7.47; Hf 0.04 5.18 8.84; Hf 0.30 5.23 -8.85; O 4.80 -0.33 9.28; O 5.06 -0.28 -9.26; O 3.62 3.95 9.12; O 3.89 3.98 -9.08; O -5.53 -0.28 -9.26; O -0.05 1.86 -10.68; O -0.34 1.82 10.69; O -5.79 -0.33 9.28; Hf -1.50 0.14 -10.91; Hf 6.23 1.39 9.02; Hf -1.77 0.11 10.92; O 2.31 1.87 10.74; O 0.84 -2.45 10.86; O 1.09 -2.36 -10.87; O 2.58 1.89 -10.72; Hf 6.49 1.44 -9.00; O -2.72 1.89 -10.72; O -2.99 1.87 10.74; Hf 3.52 0.11 10.92; Hf 3.79 0.14 -10.91; O -1.58 -1.87 -11.32; O 1.31 6.86 9.25; O 1.57 6.90 -9.23; Hf -0.61 -3.63 -11.09; O -1.81 -1.90 11.40; Hf -0.88 -3.68 11.12; Hf -1.46 3.60 -11.09; Hf -1.72 3.55 11.12; O 0.00 4.78 10.86; O -4.20 -2.36 -10.87; O 0.25 4.87 -10.87; O 4.96 1.83 10.69; O -4.45 -2.45 10.86; O 0.50 -5.41 10.69; O 5.24 1.86 -10.68; O 3.72 -1.87 -11.32; O 3.48 -1.90 11.40; O -5.35 1.86 -10.68; O -1.87 -5.35 -10.72; O -2.14 -5.36 10.74; Hf 3.57 3.55 11.12; Hf 3.84 3.60 -11.09; O 1.84 -0.13 12.24; O 2.18 -0.07 -12.38; Hf 0.87 1.64 12.48; Hf 1.14 1.68 -12.46; O -0.48 0.36 -12.65; O -3.46 -0.13 12.24; O -0.81 0.37 12.70; O -3.11 -0.07 -12.38; O 2.87 5.36 -11.32; Hf -6.80 0.14 -10.91; O 2.64 5.33 11.41; Hf 1.77 -2.15 12.65; Hf -7.07 0.11 10.92; Hf 2.09 -2.12 -12.70; Hf -4.15 1.68 -12.47; Hf -3.20 -2.13 -12.70; O -0.25 3.41 -12.82; Hf -3.53 -2.15 12.65; O -0.53 3.37 12.90; Hf -4.42 1.64 12.48; O 0.59 -3.82 -12.82; O 2.12 3.32 12.87; O 0.32 -3.87 12.90; O 4.49 0.37 12.70; O 2.41 3.34 -12.83; O 4.81 0.36 -12.65; O -2.04 -3.89 -12.83; O -2.88 3.34 -12.83; O -2.33 -3.91 12.87; Hf 0.92 5.08 12.65; O -3.17 3.32 12.87; Hf 1.25 5.11 -12.70; O -5.78 0.36 -12.66; Hf 6.17 1.64 12.48; O -6.10 0.37 12.70; Hf 6.44 1.68 -12.47; O 4.77 3.37 12.90; O 7.13 -0.13 12.25; O 5.05 3.41 -12.82; O -1.61 -1.75 -14.19; O 0.51 -1.75 14.34; O 7.48 -0.07 -12.38; O 0.75 1.34 14.52; O 0.78 1.52 -14.53; O -2.16 -1.74 14.38; Hf -0.88 0.15 -14.63; O 1.06 -1.97 -14.51; Hf -0.93 0.02 14.70; O 3.68 -1.75 -14.19; O 3.14 -1.74 14.38; Hf -0.55 -3.43 -14.48; Hf -0.94 -3.46 14.55; Hf -1.39 3.80 -14.49; O -1.91 1.84 -14.90; Hf -1.78 3.77 14.55; O -1.93 1.76 14.92; O -4.78 -1.75 14.34; O -4.23 -1.97 -14.51; O -4.54 1.34 14.52; Hf 4.42 0.15 -14.63; O -4.51 1.52 -14.53; Hf 4.36 0.02 14.70; O -0.33 5.48 14.34; O 3.39 1.84 -14.90; O 3.36 1.76 14.92; Hf 3.51 3.77 14.55; O 0.22 5.26 -14.51; Hf 3.90 3.80 -14.48; O 2.84 5.48 -14.19; O 2.29 5.49 14.38; O 6.05 1.34 14.52; O 6.08 1.52 -14.53; O -1.07 -5.39 -14.90; Hf -6.17 0.15 -14.63; O -1.09 -5.47 14.92; Hf -6.23 0.02 14.70; O 0.26 -0.20 -16.31; Hf 1.66 -1.93 16.15; O -2.38 -0.25 -16.27; Hf 1.77 1.51 16.35; O 2.92 -0.25 -16.27; O 0.11 -3.32 16.29; Hf -3.63 -1.93 16.15; O 1.96 3.60 16.18; O -0.73 3.91 16.29; O -2.49 -3.63 16.18; Hf -3.52 1.51 16.35; O 2.80 -3.63 16.18; Hf 0.82 5.30 16.15; O -5.03 -0.20 -16.31; O 5.56 -0.20 -16.31; O 4.56 3.91 16.29; Hf -2.68 -5.72 16.35; O -7.67 -0.25 -16.27"}, "run_times": ["relaxations with the learned potential PET-MAD, which propose the guest's sites, 2 runs (240 to 324 atoms): 890 to 3,227 s each on 16 vCPUs (AMD EPYC).", "r²SCAN relaxation, 24 runs (240 to 324 atoms): 183 to 1,394 s each on 16 vCPUs (AMD EPYC, AMD EPYC 9755, Intel Xeon, Intel Xeon 6975P-C).", "r²SCAN single point, with a search for lower electronic states, in the DFT code, 2 runs (240 to 324 atoms): 31 to 46 s each on one H200.", "drawing starts for a learned potential, 2 runs (240 to 324 atoms): 8 to 26 s each on 4 vCPUs (AMD EPYC, Intel Xeon).", "relaxations with a learned potential, and not DFT, 2 runs (241 to 325 atoms): 23 to 61 s each on one shared H100.", "r²SCAN relaxation, 45 runs (241 to 325 atoms): 15 to 114 s each on one H100.", "r²SCAN single point, with a search for lower electronic states, in the DFT code (241 atoms): 31 s on one H100.", "r²SCAN relaxation, 5 runs (324 to 325 atoms): 389 to 771 s each on 32 vCPUs (AMD EPYC, Intel Xeon).", "r²SCAN single point, with a search for lower electronic states, in the DFT code, 10 runs (325 atoms): 715 to 1,504 s each on 32 vCPUs (AMD EPYC, Intel Xeon, Intel Xeon 6975P-C).", "r²SCAN band edges of the perfect crystal (12 atoms): 5 s on 16 vCPUs (AMD EPYC).", "HSE06 stresses of the perfect crystal, for its lattice, in the DFT code (12 atoms): 42 s on 16 vCPUs (AMD EPYC).", "HSE06 single point, with a search for lower electronic states, in the DFT code, 2 runs (325 atoms): 158 to 161 s each on one H100.", "HSE06 single point, with a search for lower electronic states, in the DFT code (324 atoms): 140 s on one H200.", "HSE06 band edges of the perfect crystal (12 atoms): 14 s on 16 vCPUs (AMD EPYC).", "r²SCAN electronic permittivity of the perfect crystal (12 atoms): 29 s on 16 vCPUs (AMD EPYC).", "DD-PBE0 stresses of the perfect crystal, for its lattice, in the DFT code (12 atoms): 34 s on 16 vCPUs (AMD EPYC).", "DD-PBE0 single point, with a search for lower electronic states, in the DFT code, 2 runs (325 atoms): 183 to 186 s each on one H100.", "DD-PBE0 single point, with a search for lower electronic states, in the DFT code (324 atoms): 170 s on one H200.", "DD-PBE0 band edges of the perfect crystal (12 atoms): 16 s on 16 vCPUs (AMD EPYC).", "PBEsol stresses of the perfect crystal, for its lattice, in the DFT code (12 atoms): 10 s on 16 vCPUs (AMD EPYC).", "PBEsol single point, with a search for lower electronic states, in the DFT code, 2 runs (325 atoms): 25 to 26 s each on one H100.", "PBEsol single point, with a search for lower electronic states, in the DFT code (324 atoms): 27 s on one H200.", "PBEsol band edges of the perfect crystal (12 atoms): 4 s on 16 vCPUs (AMD EPYC)."]}